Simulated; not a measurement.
{"reaction": "PtCl2(CO)2 + H → PtCl(CO)2 + HCl", "what": "Abstraction in the gas: H takes Cl from Pt.", "about": "One reaction of two uncharged molecules in the gas. The first is a precursor for atomic layer or chemical vapour deposition, a fragment of one or the product of its earlier exchanges, and the other a co-reactant, etchant, by-product or radical that it may meet. Such reactions run where doses overlap, and are only analogues of those on a surface. The reaction was listed by rule, so the same pair may react faster in another way, and its molecules may never have been made. Each is taken as a monomer, though some, such as BH3 and many of Al's, dimerise. Formulas show which atoms are joined, and no multiple bonds.", "method": {"program": "PySCF 2.15.1, in Gaussian basis sets with density fitting. Elements beyond Kr have scalar-relativistic core potentials, and lighter ones no relativity.", "search": "The learned potential OrbMol-v2 searched each molecule's shapes, conformers and spins. It sought the path from random guesses with the bonds half made, and by drawing the free molecules together, and followed each saddle down on both sides. Isomers of one complex are taken to interconvert freely.", "structures": "The lowest few forms of each molecule and the lowest path's saddles were relaxed in ωB97X-D3(BJ), in def2-TZVP with def2-SVP on C and H. So were that path's intermediates, and the reactants' complex and the deepest one where the potential binds them by over 34 kJ/mol, in one whole spin. That functional also gave the harmonic vibrations (by finite differences), the dipoles, the Mayer bond orders and the Hirshfeld charges, whose free atoms are spherical, spin-restricted Hartree–Fock ones.", "energies": "Single points on those structures in def2-TZVPD, with no counterpoise correction. ωB97M-V is the main method, and each molecule has the spin that is lowest in it. Open shells are unrestricted, and so is a singlet saddle, pair's complex or molecule with a partly filled d shell, where ωB97X-D3(BJ) finds that lower. Those states were tested for stability only in that functional, from which the others start. The d⁰ molecules of Cr, Ru and Os were tested too, unless a doubt says otherwise, but are taken as open shells only where all four functionals prefer that by 8 kJ/mol or more, since exact exchange favours it. Other singlet molecules are restricted and untested. r²SCAN has no exact exchange, and usually puts barriers too low. Spin–orbit coupling is left out, but for the levels of free O, OH and halogen atoms, which are from separate first-order PBE0 runs in our DFT code.", "CCSD(T)": "On restricted Hartree–Fock orbitals with a frozen core, in def2-TZVPP, plus MP2's change on going to def2-QZVPP. It isn't extrapolated to a complete basis. Transition metals' outer s and p shells, and the d shells of Ga to Br and In to I, are correlated in these valence bases with no counterpoise correction, which overbinds their saddles and complexes (by up to 26 kJ/mol, or 39%, in a few tests in MP2).", "thermal_terms": "Ideal gases at 1 bar, of rigid rotors with unscaled harmonic vibrations, each in one conformer. The entropy of modes under about 100 cm⁻¹ is damped by Grimme's formula. All the methods share these terms.", "rates": "Transition-state theory from the free reactants over each saddle, with Eckart's tunnelling. That is in series with their meeting, as hard spheres 5 Å across, and with the products' parting, by detailed balance with such a meeting (or for a single product, with its falling apart at kT/h). They're forward rates, in the limit of high pressure, with any complex in a steady state. An error of 10 kJ/mol changes one eightfold at 300 °C. The shared entropies' error can be tenfold too, and isn't in the spread."}, "known_errors": ["Against measurements on small molecules, ωB97M-V missed three of our five marks. Its reaction enthalpies are off by 7 kJ/mol on average (8%) in 27 cases with no transition metal, which passed, and by 20 (24%) in 14 with one, which missed. Its 16 rates of abstraction are off threefold on average, which passed. Its 12 other rates are off twentyfold, and their changes between like cases by 106%, which missed. The worst are its only two of transition metals: Ti(NMe2)4 with NH3 is ten million times too slow, for no known reason, and Fe(CO)4 with H2, which changes spin, 20,000 times too fast. Its 20 activation energies are off by 7 kJ/mol (42%), which missed. In that order CCSD(T), which lacks that Ti case, is off by 6%, 16%, elevenfold, eightfold and 21%. Four more cases have no calculated rate. Nearly all the rates are of silanes and germanes, and none is of Mo, W, Ru, Rh or Ir, nor of an exchange between centres, a silylation, an addition to an oxo or a transfer of O.", "In 47 random cases with a rate, most of them small, a separate search from other random starts gave one over ten times higher in 1 (2%), by 300,000 times, and over ten times lower in 2.", "DFT refines only the potential's lowest saddle for a stage, unless that fails. "], "molecules": {"PtCl2(CO)2": {"spin": "singlet", "reacting_bonds": ["Pt–Cl 2.28 Å, order 0.81"], "charges_e": ["Pt +0.33"], "dipole_D": 5.68, "symmetry_number": 2}, "H": {"spin": "doublet", "dipole_D": 0.0, "symmetry_number": 1}, "PtCl(CO)2": {"spin": "doublet", "charges_e": ["Pt +0.23"], "dipole_D": 3.62, "symmetry_number": 1}, "HCl": {"spin": "singlet", "reacting_bonds": ["H–Cl 1.28 Å, order 0.99"], "dipole_D": 1.26, "symmetry_number": 1}}, "reaction_enthalpy_at_298_K_kJ_mol": {"ωB97M-V": -111.4, "PW6B95-D3(BJ)": -109.7, "PBE0-D3(BJ)": -102.6, "r²SCAN-D4": -102.5, "CCSD(T)": -103.8, "range": "8.9 kJ/mol, 8% of their mean size", "signs": "agree"}, "of_which_zero_point_kJ_mol": 9.2, "reaction_entropy_at_298_K_J_mol_K": 64.0, "ωB97M-V_reaction_free_energy_at_1_bar_kJ_mol": {"100 °C": -135.1, "200 °C": -141.1, "300 °C": -146.8, "400 °C": -152.2}, "paths": [{"whole_spin": "doublet", "tries": 264, "path": "The lowest that one search found. A lower one may exist.", "another_search": "Those tries were in two searches, and the other's path is 0.0 powers of ten slower at 300 °C in ωB97M-V.", "stages": [{"saddle_between": "the reactants' complex and the products' complex, by descents in DFT", "imaginary_mode_cm-1": "515i", "enthalpy_over_the_free_reactants_at_298_K_kJ_mol": {"ωB97M-V": -50.0, "PW6B95-D3(BJ)": -51.6, "PBE0-D3(BJ)": -48.0, "r²SCAN-D4": -54.1, "CCSD(T)": -45.2, "range": "8.9 kJ/mol, 18% of their mean size", "signs": "agree"}, "of_which_zero_point_kJ_mol": 11.1, "entropy_at_298_K_J_mol_K": -83.3, "parting": ["Pt–Cl 2.72 Å, order 0.36"], "forming": ["H–Cl 1.74 Å, order 0.32"], "other_bonds_between_the_two": ["Pt–H 1.64 Å, order 0.60"], "charge_on_the_first_reactants_atoms_e": -0.01, "spin_on_them": 0.95, "structure_Å": "Pt 0.00 0.00 0.00; C 0.71 -0.70 -1.68; O 1.14 -1.07 -2.65; C -0.59 0.52 1.79; O -0.91 0.85 2.81; Cl -2.53 -0.74 -0.69; Cl 1.69 1.64 0.06; H -1.04 -1.26 0.05"}], "lowest_complexes_found": [{"what": "the products' complex", "enthalpy_over_the_free_reactants_at_298_K_kJ_mol": {"ωB97M-V": -127.5, "PW6B95-D3(BJ)": -123.6, "PBE0-D3(BJ)": -118.1, "r²SCAN-D4": -116.4, "range": "11.1 kJ/mol, 9% of their mean size", "signs": "agree"}, "entropy_at_298_K_J_mol_K": -47.0, "parting": ["Pt–Cl 3.35 Å, order 0.11"], "forming": ["H–Cl 1.29 Å, order 0.92"], "charge_on_the_first_reactants_atoms_e": -0.1, "spin_on_them": 1.0}]}], "rates": {"°C": [100, 200, 300, 400], "log10_rate_constant_cm3_per_molecule_and_s": {"ωB97M-V": [-8.7, -8.6, -8.6, -8.5], "PW6B95-D3(BJ)": [-8.7, -8.6, -8.6, -8.5], "PBE0-D3(BJ)": [-8.7, -8.6, -8.6, -8.5], "r²SCAN-D4": [-8.7, -8.6, -8.6, -8.5], "CCSD(T)": [-8.7, -8.6, -8.6, -8.5], "range": [0.0, 0.0, 0.0, 0.0]}, "ωB97M-V_log10_chance_per_collision": [0.0, 0.0, 0.0, 0.0], "ωB97M-V_limited_at_300_°C_by": "the reactants' meeting, so this is only a ceiling, and the need to line up can make the real rate far lower", "ωB97M-V_tunnelling_factor_at_the_highest_saddle": [1.0, 1.0, 1.0, 1.0]}, "doubts": ["An open 5d shell has strong spin–orbit coupling, which is left out, and can move these energies by tens of kJ/mol.", "Some of these results are doubtful; see the notes after them."], "notes_on_the_results": {"doubts": ["Its highest saddle lies below the free reactants in electronic energy, where transition-state theory overstates the rate. No barrier was sought on the way into the complex before it."]}, "run_times": ["search over shapes, conformers and spins, with the learned potential OrbMol-v2, 3 runs (2 to 7 atoms): 10 to 25 s each on 4 vCPUs (AMD EPYC, Intel Xeon).", "ωB97X-D3(BJ) relaxations and vibrations, and single points in four functionals, in PySCF, 2 runs (6 to 7 atoms): 400 to 2,332 s each on 16 vCPUs (AMD EPYC).", "ωB97X-D3(BJ) relaxations and vibrations, and single points in four functionals, in PySCF, 2 runs (1 to 2 atoms): 3 to 8 s each on 4 vCPUs (AMD EPYC).", "search for a reaction's path, with the learned potential OrbMol-v2, 2 runs (8 atoms): 150 to 438 s each on 16 vCPUs (AMD EPYC).", "ωB97X-D3(BJ) saddle search and vibrations, and single points in four functionals, in PySCF, 2 runs (8 atoms): 1,702 to 2,044 s each on 8 vCPUs (AMD EPYC).", "ωB97X-D3(BJ) relaxation of a complex, its vibrations, and single points in four functionals, in PySCF, 2 runs (8 atoms): 763 to 1,145 s each on 8 vCPUs (AMD EPYC).", "CCSD(T) in a triple-zeta basis, and MP2 in that and a quadruple-zeta one, in PySCF, 4 runs (6 to 8 atoms): 822 to 8,455 s each on 16 vCPUs (AMD EPYC).", "CCSD(T) in a triple-zeta basis, and MP2 in that and a quadruple-zeta one, in PySCF, 2 runs (1 to 2 atoms): 2 to 4 s each on 4 vCPUs (AMD EPYC)."]}